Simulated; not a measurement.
{"formula": "ZnP2N4", "space_group": "R-3", "property": "effective masses", "method": {"name": "r²SCAN without spin–orbit coupling or phonons, as the bare bands' conductivity masses, averaged over each edge's carriers at 300 K", "program": "The DFT code and BoltzTraP2 26.3.1", "known_error": "In our tests against HSE06 with spin–orbit coupling, r²SCAN's mean masses were 8% off for the electrons of 12 semiconductors and 13% off for the holes of nine, which were mostly too light."}, "notes": ["A carrier's mass is the harmonic mean over directions.", "The distance to the next band is the least at one k-point, among the states within 0.1 eV of the edge.", "Coordinates of k are in the reciprocal axes of the conventional cell.", "The remaining notes are on the crystal's structure and ground state.", "The gap in r²SCAN is typically 20 to 30% too narrow, by our tests."], "structure": {"cell": {"a": 13.271, "c": 8.724}, "sites": [["Zn", "18f", 0.0179, 0.2123, 0.2548], ["P", "18f", 0.004, 0.2024, 0.9173], ["P", "18f", 0.0223, 0.2147, 0.584], ["N", "18f", 0.0031, 0.6509, 0.7524], ["N", "18f", 0.0613, 0.194, 0.7537], ["N", "18f", 0.0886, 0.2122, 0.0568], ["N", "18f", 0.1069, 0.2172, 0.4462]], "relaxed_in": "r²SCAN", "starting_structure": "a guess, made by putting other elements into another crystal's structure, and relaxing or resizing it with learned potentials"}, "values": {"electron_mass_mₑ": 1.7, "electron_masses_by_direction_mₑ": {"in the ab plane": 1.5, "along c": 2.5}, "electron_density_of_states_mass_mₑ": 5.3, "effective_density_of_conduction_states_at_300_K_per_cm3": 3.1e+20, "conduction_bottom_at": "near k = (0.07, 0.67, 0.2)", "distance_to_the_next_conduction_band_eV": 0.0, "hole_mass_mₑ": 2.4, "hole_masses_by_direction_mₑ": {"in the ab plane": 2.6, "along c": 2.0}, "hole_density_of_states_mass_mₑ": 4.9, "effective_density_of_valence_states_at_300_K_per_cm3": 2.8e+20, "valence_top_at": "near k = (0.07, −0.03, 0.7)", "distance_to_the_next_valence_band_eV": 0.12}, "ground_state": {"method": "r²SCAN", "program": "dft", "energy_above_hull_meV_per_atom": 0, "magnetic_order": "none"}, "run_times": {"this_property": ["r²SCAN single point with band energies, 6 runs (42 atoms, 3×3×3 k-mesh): from 10 s (bands at 23 k-points) to 71 s (bands at 320 k-points) on 16 vCPUs (AMD EPYC), summing to 4.0 min.", "r²SCAN single point with band energies (42 atoms, 3×3×3 k-mesh, bands at 2 k-points): 18 s on 4 vCPUs (AMD EPYC).", "BoltzTraP2, band interpolation and Boltzmann transport (42 atoms, 11 bands, 497 irreducible k-points): 15 s on 4 vCPUs (AMD EPYC).", "Together these used 67 vCPU-minutes."]}}